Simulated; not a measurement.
{"material": "Pm-3m YZn(110) on I-43m Li₃NbO₄(110)", "family": "metals on semiconductors and insulators", "design": {"substrate": "Li3NbO4", "film": "YZn", "fit": 1}, "method": "One abrupt interface between two stoichiometric slabs in vacuum, at 0 K, with the film strained to the substrate. Indices are on the axes of each space group's standard setting. Each crystal was relaxed beforehand in r²SCAN+rVV10 in VASP. The learned potential PET-MAD ranked its faces and endings, and with D3 chose the arrangement, and but for magnetic metals and some other magnets set the film's thinning and inner displacements and each slab's far face, which DFT holds as they are. r²SCAN+rVV10 in our DFT code (PAW, 480 eV, dipole correction) relaxed up to 6 Å on each side of the interface, and the same atoms of each slab alone, for up to three pairs of endings. The values are those of the pair with the highest work of separation less the cost of its two cuts, which is the potential's less what the bare slabs gain in DFT. Band edges are those of the unstrained bulk crystals in HSE06, plus any spin–orbit shift from r²SCAN in VASP, lined up by the atoms' potentials in each slab's middle, and followed to the interface along any field there.", "check_against_measurements": {"summary": "The barriers were compared with published measurements on 249 pairs, whatever face was measured and with a pair's two barriers related by its measured gap, and were 0.45 eV off for electrons and 0.53 for holes (root mean square), with the largest misses on wide gaps. Their differences between two substrates under one metal beat predicting none, though for electrons only narrowly without the gaps of over 5 eV, but those between two metals on one substrate didn't: they were 0.44 eV off against 0.38, though 70% of those measured at 0.2 eV or more had the right sign. The works were compared with those of 62 pairs, mostly from liquid drops on ceramics or glass and then raised by 28% (the median by which the solid metals' calculated surface energies exceed their liquids' measured surface tensions), and were 0.76 J/m² too high on average, most of all on nitrides, SiC and diamond, and their differences were worse than predicting none (1.04 against 0.54 J/m²). The dipole is unchecked. Where two metals' barriers were calculated to differ by 0.65 eV or more, the measured difference was typically a third of that, so a ranking of metals is the calculation's, and may not hold in real contacts. The 25 electron barriers that were calculated at 0.6 eV or less, with 1.5 eV or more for holes, were 0.5 eV too low on average. About a fifth of the library was added after this comparison: most of its magnets, ordered alloys and semimetals, every crystal of over 24 atoms, and those with Pr, Nd or a noble gas. Eleven electron barriers with those metals, seven of them Cr's, were then 0.77 eV off, or 0.43 without Cr on BN, which was 2.2 eV too low. Three more were stopped unfinished.", "properties": {"electron barrier": {"bar": "missed, with an error in a change of substrate of 0.63 eV, against a bar of 0.40 and 1.31 for predicting no change", "least_change_taken_as_resolved": "0.65 eV"}, "hole barrier": {"bar": "missed, with an error in a change of substrate of 0.80 eV, against a bar of 0.40 and 1.71 for predicting no change", "least_change_taken_as_resolved": "0.8 eV"}}, "failed": {"a barrier's change between two metals on one substrate": "an error of 0.44 eV, against a bar of 0.40 and 0.38 for predicting no change", "work of separation": "an error in a change of 1.04 J/m², against a bar of 0.45 and 0.54 for predicting no change"}}, "known_limit": "Against measurements of liquid metals on crystals with a gap, this method's works of separation did worse than predicting no change. They are those of ideal, clean faces, and can be many times the measured ones, above all on diamond, SiC and nitrides.", "warnings": ["Only those faces of Li₃NbO₄ that have small cells were tried, so it may have one of lower energy.", "Nothing tests how far the two crystals would react in time, or whether this interface could be grown. Other faces, endings or oxygen contents can give very different values."], "caution": "Some of these results are doubtful; see the notes after them.", "substrate": {"formula": "Li3NbO4", "space_group": "I-43m", "lattice_lengths_A": [8.359, 8.359, 8.359], "face": "(110)", "cells_in_the_ending": 1, "outer_planes_before_relaxing": "Li₂O₂, Li₃NbO₃ at 1.4 Å, O at 1.5 Å, Li₂Nb₂O₄ at 2.9 Å (the cut goes through a plane of Li₄O₄, and leaves it partly filled, with Li₂O₂)", "on_the_relaxed_bare_face": "each element's outermost atom lies at a depth of 0.0 Å for O, 0.2 Å for Li and 1.0 Å for Nb", "hse06_gap_eV": 5.48, "r2scan_rvv10_gap_without_spin_orbit_coupling_eV": 4.44, "spin_orbit_coupling_included": true, "bare_ionisation_energy_eV": 7.25, "bare_electron_affinity_eV": 1.77}, "film": {"formula": "YZn", "space_group": "Pm-3m", "lattice_lengths_A": [3.553, 3.553, 3.553], "face": "(110)", "cells_in_the_ending": 1, "outer_planes_before_relaxing": "YZn, YZn at 2.5 Å", "on_the_relaxed_bare_face": "each element's outermost atom lies at a depth of 0.0 Å for Y and 0.2 Å for Zn", "note": "The lattice lengths are the unstrained crystal's, and the bare levels the strained film's.", "bare_work_function_eV": 3.58}, "fit": "6 cells of YZn(110) on 2 of Li₃NbO₄(110), with [1-12] along [001], in 98.8 Å² and 252 atoms; the film is strained by −4.0% and −4.0% in the plane and +2.8% along its normal", "values": {"electron_barrier_eV": 0.63, "hole_barrier_eV": 4.86, "work_of_separation_J_per_m2": 1.23, "shortest_distance_across_A": 2.14, "interface_dipole_eV": 1.18}, "standard_errors": {"electron_barrier_eV": 0.06, "hole_barrier_eV": 0.06, "interface_dipole_eV": 0.05, "shortest_distance_across_A": 0.03}, "definitions": {"electron_barrier_eV": "The substrate's conduction edge less the Fermi level.", "hole_barrier_eV": "The Fermi level less the substrate's valence edge.", "work_of_separation_J_per_m2": "The energy to part the interface into two relaxed slabs, with the film still strained.", "shortest_distance_across_A": "The shortest distance between an atom of the substrate and one of the film.", "interface_dipole_eV": "How far joining raises the film's levels against the substrate's, from where a common vacuum level puts them.", "standard_errors": "Rough allowances for tied endings, a field in a slab, charge in r²SCAN's bands or a semimetal's gap on the k-mesh. They aren't statistical, and leave out the method's own error."}, "search": ["the learned potential PET-MAD, with D3's dispersion, relaxed 30 placings of 2 pairs of endings, and has a work of separation of 1.38 J/m² for this one", "Li₃NbO₄ ends, before relaxing and in one cell of its face, in Li₂O₂, Li₃NbO₃ at 1.4 Å, O at 1.5 Å, Li₂Nb₂O₄ at 2.9 Å (the cut goes through a plane of Li₄O₄, and leaves it partly filled, with Li₂O₂)", "YZn ends, before relaxing and in one cell of its face, in YZn, YZn at 2.5 Å"], "other_endings": ["in the same DFT with Li₃NbO₄ ending in Li₂O₂, Li₃NbO₃ at 1.5 Å, O at 1.7 Å (the cut goes through a plane of Li₄O₄, and leaves it partly filled, with Li₂O₂), which ranks 0.11 J/m² behind: electron barrier 0.51 eV, hole barrier 4.97 eV, dipole +1.28 eV and work of separation 1.23 J/m², with a bare ionisation energy of 7.27 eV for Li₃NbO₄ and Y–O nearest across (its joined cell's furthest atom, of Y, moved 2.33 Å; less sure, for a rearranged joined cell and the start of a reaction or of mixing)", "another pair of endings ties with the first, in this ranking or in the potential's alone, so its values could have come first"], "bonding": "shortest distance across 2.14 Å (Y–O, the film's atom first); contacts within 1.17 times their covalent radii and 0.7 Å of both atoms' shortest: Y–O 8.1 per nm² at 2.14–2.58 Å, Zn–Li 4.0 per nm² at 2.50–2.92 Å, Y–Li 2.0 per nm² at 2.84–3.12 Å, Zn–Nb 1.0 per nm² at 2.97 Å", "structure": {"cell_A": [[4.826, 6.825, 0.0], [-9.653, 6.825, 0.0], [0.0, 0.0, 43.2]], "symbols": "O O Li Li Nb Li Li O Li O O O Li Li Nb Nb O O O O O O O Li O Li Li Nb Li Li O O O O Li Li Nb Li Li O Li O O O Li Li Nb Nb O O O O O O O Li O Li Li Nb Li Li O O O O Li Li Nb Li Li O Li O O O Li Li Nb Nb O O O O O O O Li O Li Li Nb Li Li O O O O Li Li Nb Li Li O Li O O O Li Li Nb Nb O O O O O O O Li O Li Li Nb Li Li O O O O Li Li Nb Li Li O Li O O O Li Li Nb Nb O O O O O O O Li O Li Li Nb Li Li O O O O Li Li Nb Li Li O Li O O O Li Li Nb Nb O O O O O O O Li O Li Li Nb Li Li O O Y Zn Y Zn Y Zn Y Zn Y Zn Y Zn Y Zn Y Zn Y Zn Y Zn Y Zn Y Zn Y Zn Y Zn Y Zn Y Zn Y Zn Y Zn Y Zn Y Zn Y Zn Y Zn Y Zn Y Zn Y Zn Y Zn Y Zn Y Zn Y Zn Y Zn", "substrate_atoms": 192, "positions_from_the_learned_potential_A": [[2.94, 6.77, 6.68], [-4.25, 11.85, 6.68], [-5.15, 10.25, 6.89], [1.74, 5.38, 6.9], [-5.43, 12.79, 7.7], [-5.29, 7.61, 8.16], [-0.71, 4.37, 8.15], [-6.6, 11.14, 7.91], [-7.69, 9.6, 8.35], [-4.24, 9.33, 8.19], [0.56, 5.94, 8.19], [-9.1, 7.61, 8.21], [1.8, 5.01, 9.54], [-5.53, 10.19, 9.54], [-7.62, 6.81, 9.53], [-0.69, 1.91, 9.53], [-4.06, 6.83, 9.52], [-1.86, 5.27, 9.52], [0.56, 3.34, 9.49], [-6.69, 8.47, 9.49], [-9.1, 7.6, 10.89], [0.53, 6.02, 10.98], [-4.15, 9.33, 10.97], [-7.75, 9.51, 10.98], [-6.58, 11.17, 10.96], [-0.52, 4.25, 11.16], [-5.48, 7.76, 11.16], [4.15, 5.87, 11.18], [1.68, 5.17, 12.39], [-5.34, 10.13, 12.39], [-4.26, 11.99, 12.4], [3.07, 6.81, 12.4], [0.66, 3.39, 12.55], [-6.67, 8.58, 12.55], [-0.51, 6.72, 12.57], [-3.15, 8.58, 12.57], [1.73, 2.45, 13.77], [-0.66, 4.34, 13.82], [-5.34, 7.66, 13.82], [-9.0, 7.75, 13.98], [4.31, 6.1, 14.0], [0.66, 5.92, 14.01], [-4.29, 9.42, 14.01], [2.96, 4.19, 14.08], [-3.07, 8.37, 15.43], [-0.73, 6.72, 15.43], [-5.2, 10.24, 15.43], [1.73, 5.34, 15.43], [0.76, 3.41, 15.43], [-6.69, 8.68, 15.43], [2.98, 6.74, 15.43], [-4.29, 11.88, 15.43], [2.96, 4.19, 16.78], [-4.29, 9.42, 16.86], [0.66, 5.92, 16.86], [-5.34, 12.93, 16.86], [-9.0, 7.75, 16.89], [-5.34, 7.66, 17.05], [-0.66, 4.34, 17.05], [1.73, 2.45, 17.1], [-3.15, 8.58, 18.3], [-0.51, 6.72, 18.3], [-6.67, 8.58, 18.31], [0.66, 3.39, 18.31], [3.07, 6.81, 18.46], [-4.26, 11.99, 18.46], [-5.34, 10.13, 18.48], [1.68, 5.17, 18.48], [-5.49, 12.69, 19.67], [-5.52, 7.75, 19.68], [-0.51, 4.21, 19.66], [3.07, 4.35, 19.93], [1.88, 2.7, 19.87], [-4.19, 9.34, 20.03], [0.55, 6.01, 19.89], [-9.1, 7.6, 20.05], [1.81, 4.99, 21.42], [-5.6, 10.2, 21.29], [-0.36, 6.81, 21.27], [-0.67, 1.9, 21.36], [-4.08, 6.83, 21.37], [-1.84, 5.25, 21.3], [0.56, 3.33, 21.44], [-6.68, 8.48, 21.49], [-9.11, 7.6, 22.73], [0.52, 5.97, 22.7], [-4.04, 9.17, 22.99], [1.93, 2.78, 22.7], [-6.53, 11.18, 22.92], [-0.56, 4.27, 22.77], [-5.41, 7.62, 22.92], [4.17, 5.96, 23.11], [-0.61, 6.49, 24.08], [-5.23, 10.23, 23.98], [-4.16, 11.87, 24.09], [2.88, 6.76, 24.31], [-4.3, 6.77, 6.68], [-1.83, 5.03, 6.68], [-2.74, 3.43, 6.89], [-5.5, 5.38, 6.9], [-3.02, 5.96, 7.7], [1.95, 7.61, 8.16], [-3.12, 11.19, 8.15], [-4.18, 4.31, 7.91], [-0.45, 9.6, 8.35], [-1.82, 2.51, 8.19], [-6.68, 5.94, 8.19], [-1.86, 7.61, 8.21], [-5.44, 5.01, 9.54], [-3.12, 3.37, 9.54], [-0.38, 6.81, 9.53], [-3.1, 8.74, 9.53], [3.18, 6.83, 9.52], [-4.27, 12.1, 9.52], [-1.85, 10.16, 9.49], [0.55, 8.47, 9.49], [-1.86, 7.6, 10.89], [-6.71, 6.02, 10.98], [-1.74, 2.5, 10.97], [-0.51, 9.51, 10.98], [-4.17, 4.34, 10.96], [-2.93, 11.08, 11.16], [1.76, 7.76, 11.16], [-3.09, 5.87, 11.18], [-5.56, 5.17, 12.39], [-2.92, 3.31, 12.39], [-1.85, 5.16, 12.4], [-4.17, 6.81, 12.4], [-1.76, 10.22, 12.55], [0.57, 8.58, 12.55], [-7.75, 6.72, 12.57], [-0.73, 1.76, 12.57], [-0.68, 9.28, 13.77], [-3.07, 11.17, 13.82], [1.9, 7.66, 13.82], [-1.76, 7.75, 13.98], [-2.92, 6.1, 14.0], [-6.58, 5.92, 14.01], [-1.88, 2.59, 14.01], [-4.28, 4.19, 14.08], [-0.66, 1.55, 15.43], [-7.97, 6.72, 15.43], [-2.78, 3.41, 15.43], [-5.51, 5.34, 15.43], [-1.65, 10.24, 15.43], [0.55, 8.68, 15.43], [-4.26, 6.74, 15.43], [-1.88, 5.06, 15.43], [-4.28, 4.19, 16.78], [-1.88, 2.59, 16.86], [-6.58, 5.92, 16.86], [-2.92, 6.1, 16.86], [-1.76, 7.75, 16.89], [1.9, 7.66, 17.05], [-3.07, 11.17, 17.05], [-0.68, 9.28, 17.1], [-0.73, 1.76, 18.3], [-7.75, 6.72, 18.3], [0.57, 8.58, 18.31], [-1.76, 10.22, 18.31], [-4.17, 6.81, 18.46], [-1.85, 5.16, 18.46], [-2.92, 3.31, 18.48], [-5.56, 5.17, 18.48], [-3.1, 5.85, 19.63], [1.77, 7.76, 19.61], [-2.92, 11.09, 19.68], [-4.18, 4.34, 19.88], [-0.53, 9.51, 19.85], [-1.74, 2.49, 19.93], [-6.71, 6.03, 19.96], [-1.89, 7.62, 20.06], [-5.51, 4.94, 21.28], [-3.15, 3.23, 21.2], [-7.6, 6.83, 21.41], [-3.08, 8.73, 21.39], [3.18, 6.78, 21.42], [-4.26, 12.09, 21.4], [-1.85, 10.14, 21.44], [0.53, 8.46, 21.37], [-1.82, 7.56, 22.83], [-6.61, 5.96, 22.75], [-1.86, 2.42, 22.7], [-0.5, 9.48, 22.71], [-4.21, 4.3, 22.7], [-3.02, 11.21, 22.7], [1.88, 7.53, 22.69], [-3.09, 5.81, 22.86], [-5.46, 5.14, 24.08], [-2.94, 3.37, 23.74], [-1.86, 4.94, 24.02], [-4.03, 6.56, 24.38], [-7.71, 8.38, 36.52], [-5.3, 10.09, 36.28], [-5.3, 8.38, 33.82], [1.94, 3.27, 34.01], [-7.72, 8.39, 31.3], [-5.3, 10.09, 31.3], [-5.36, 8.29, 28.88], [1.94, 3.31, 28.36], [-7.87, 8.37, 26.0], [-5.36, 9.78, 26.49], [-2.89, 4.97, 36.52], [-0.47, 6.68, 36.28], [-0.47, 4.97, 33.82], [-2.88, 6.68, 34.01], [-2.89, 4.97, 31.3], [-0.48, 6.68, 31.3], [-0.45, 5.05, 28.78], [-2.86, 6.94, 28.3], [-2.86, 5.1, 26.08], [-0.46, 6.9, 26.51], [1.94, 4.97, 36.52], [4.35, 6.68, 36.28], [-5.3, 11.8, 33.82], [1.94, 6.68, 34.01], [1.94, 4.97, 31.3], [4.35, 6.68, 31.3], [-5.28, 11.67, 28.84], [2.0, 6.63, 28.39], [2.08, 4.96, 25.65], [4.37, 6.66, 26.77], [-2.89, 8.38, 36.52], [-0.47, 10.09, 36.28], [-0.47, 8.38, 33.82], [-2.88, 10.09, 34.01], [-2.89, 8.39, 31.3], [-0.48, 10.09, 31.3], [-0.41, 8.46, 28.83], [-2.93, 9.79, 28.18], [-2.95, 8.43, 25.14], [-0.47, 9.91, 26.07], [1.94, 8.38, 36.52], [-0.47, 3.26, 36.28], [-0.47, 1.56, 33.82], [-2.88, 3.27, 34.01], [1.94, 8.39, 31.3], [-0.48, 3.27, 31.3], [-0.49, 1.64, 28.87], [-2.85, 3.31, 28.5], [2.14, 8.27, 25.94], [-0.38, 3.35, 26.41], [-2.89, 11.8, 36.52], [-5.3, 6.68, 36.28], [-5.3, 4.97, 33.82], [-7.71, 6.68, 34.01], [-2.89, 11.8, 31.3], [-5.3, 6.68, 31.3], [-5.36, 4.93, 28.68], [-7.81, 6.69, 28.59], [-3.08, 11.77, 26.01], [-5.41, 6.86, 26.43]], "relaxed_positions_A": [[2.94, 6.77, 6.68], [-4.25, 11.85, 6.68], [-5.15, 10.25, 6.89], [1.74, 5.38, 6.9], [-5.43, 12.79, 7.7], [-5.29, 7.61, 8.16], [-0.71, 4.37, 8.15], [-6.6, 11.14, 7.91], [-7.69, 9.6, 8.35], [-4.24, 9.33, 8.19], [0.56, 5.94, 8.19], [-9.1, 7.61, 8.21], [1.8, 5.01, 9.54], [-5.53, 10.19, 9.54], [-7.62, 6.81, 9.53], [-0.69, 1.91, 9.53], [-4.06, 6.83, 9.52], [-1.86, 5.27, 9.52], [0.56, 3.34, 9.49], [-6.69, 8.47, 9.49], [-9.1, 7.6, 10.89], [0.53, 6.02, 10.98], [-4.15, 9.33, 10.97], [-7.75, 9.51, 10.98], [-6.58, 11.17, 10.96], [-0.52, 4.25, 11.16], [-5.48, 7.76, 11.16], [4.15, 5.87, 11.18], [1.68, 5.17, 12.39], [-5.34, 10.13, 12.39], [-4.26, 11.99, 12.4], [3.07, 6.81, 12.4], [0.66, 3.39, 12.55], [-6.67, 8.58, 12.55], [-0.51, 6.72, 12.57], [-3.15, 8.58, 12.57], [1.73, 2.45, 13.77], [-0.66, 4.34, 13.82], [-5.34, 7.66, 13.82], [-9.0, 7.75, 13.98], [4.31, 6.1, 14.0], [0.66, 5.92, 14.01], [-4.29, 9.42, 14.01], [2.96, 4.19, 14.08], [-3.07, 8.37, 15.43], [-0.73, 6.72, 15.43], [-5.2, 10.24, 15.43], [1.73, 5.34, 15.43], [0.76, 3.41, 15.43], [-6.69, 8.68, 15.43], [2.98, 6.74, 15.43], [-4.29, 11.88, 15.43], [2.96, 4.19, 16.78], [-4.29, 9.42, 16.86], [0.66, 5.92, 16.86], [-5.34, 12.93, 16.86], [-9.0, 7.75, 16.89], [-5.34, 7.66, 17.05], [-0.66, 4.34, 17.05], [1.73, 2.45, 17.1], [-3.15, 8.58, 18.3], [-0.51, 6.72, 18.3], [-6.67, 8.58, 18.31], [0.66, 3.39, 18.31], [3.07, 6.81, 18.46], [-4.26, 11.99, 18.46], [-5.34, 10.13, 18.48], [1.68, 5.17, 18.48], [-5.48, 12.7, 19.73], [-5.51, 7.76, 19.73], [-0.49, 4.21, 19.75], [3.08, 4.37, 19.98], [1.89, 2.71, 19.95], [-4.15, 9.33, 19.89], [0.54, 6.0, 19.88], [-9.11, 7.62, 20.04], [1.9, 5.06, 21.58], [-5.5, 10.19, 21.34], [-0.39, 6.79, 21.28], [-0.7, 1.89, 21.37], [-4.1, 6.83, 21.31], [-1.89, 5.25, 21.28], [0.54, 3.32, 21.42], [-6.72, 8.5, 21.4], [-9.02, 7.68, 22.92], [0.43, 5.94, 22.73], [-4.25, 9.27, 22.66], [1.95, 2.82, 22.61], [-6.66, 11.23, 23.15], [-0.61, 4.19, 22.91], [-5.43, 7.71, 22.85], [4.18, 6.05, 23.49], [-0.74, 6.63, 24.09], [-5.25, 10.19, 23.93], [-4.05, 11.69, 23.99], [2.48, 6.87, 24.29], [-4.3, 6.77, 6.68], [-1.83, 5.03, 6.68], [-2.74, 3.43, 6.89], [-5.5, 5.38, 6.9], [-3.02, 5.96, 7.7], [1.95, 7.61, 8.16], [-3.12, 11.19, 8.15], [-4.18, 4.31, 7.91], [-0.45, 9.6, 8.35], [-1.82, 2.51, 8.19], [-6.68, 5.94, 8.19], [-1.86, 7.61, 8.21], [-5.44, 5.01, 9.54], [-3.12, 3.37, 9.54], [-0.38, 6.81, 9.53], [-3.1, 8.74, 9.53], [3.18, 6.83, 9.52], [-4.27, 12.1, 9.52], [-1.85, 10.16, 9.49], [0.55, 8.47, 9.49], [-1.86, 7.6, 10.89], [-6.71, 6.02, 10.98], [-1.74, 2.5, 10.97], [-0.51, 9.51, 10.98], [-4.17, 4.34, 10.96], [-2.93, 11.08, 11.16], [1.76, 7.76, 11.16], [-3.09, 5.87, 11.18], [-5.56, 5.17, 12.39], [-2.92, 3.31, 12.39], [-1.85, 5.16, 12.4], [-4.17, 6.81, 12.4], [-1.76, 10.22, 12.55], [0.57, 8.58, 12.55], [-7.75, 6.72, 12.57], [-0.73, 1.76, 12.57], [-0.68, 9.28, 13.77], [-3.07, 11.17, 13.82], [1.9, 7.66, 13.82], [-1.76, 7.75, 13.98], [-2.92, 6.1, 14.0], [-6.58, 5.92, 14.01], [-1.88, 2.59, 14.01], [-4.28, 4.19, 14.08], [-0.66, 1.55, 15.43], [-7.97, 6.72, 15.43], [-2.78, 3.41, 15.43], [-5.51, 5.34, 15.43], [-1.65, 10.24, 15.43], [0.55, 8.68, 15.43], [-4.26, 6.74, 15.43], [-1.88, 5.06, 15.43], [-4.28, 4.19, 16.78], [-1.88, 2.59, 16.86], [-6.58, 5.92, 16.86], [-2.92, 6.1, 16.86], [-1.76, 7.75, 16.89], [1.9, 7.66, 17.05], [-3.07, 11.17, 17.05], [-0.68, 9.28, 17.1], [-0.73, 1.76, 18.3], [-7.75, 6.72, 18.3], [0.57, 8.58, 18.31], [-1.76, 10.22, 18.31], [-4.17, 6.81, 18.46], [-1.85, 5.16, 18.46], [-2.92, 3.31, 18.48], [-5.56, 5.17, 18.48], [-3.1, 5.84, 19.65], [1.76, 7.75, 19.67], [-2.95, 11.11, 19.72], [-4.19, 4.32, 19.84], [-0.53, 9.5, 19.9], [-1.74, 2.48, 19.91], [-6.7, 6.05, 19.92], [-1.88, 7.59, 19.97], [-5.51, 4.96, 21.28], [-3.15, 3.26, 21.22], [-7.62, 6.81, 21.38], [-3.1, 8.73, 21.32], [3.24, 6.81, 21.49], [-4.2, 12.13, 21.31], [-1.86, 10.14, 21.37], [0.52, 8.44, 21.35], [-1.86, 7.56, 22.67], [-6.59, 6.01, 22.71], [-1.89, 2.48, 22.65], [-0.57, 9.5, 22.74], [-4.27, 4.34, 22.71], [-3.04, 11.16, 22.6], [1.85, 7.6, 22.68], [-3.15, 5.86, 22.89], [-5.56, 5.25, 24.1], [-2.98, 3.36, 23.74], [-1.95, 4.98, 24.04], [-4.01, 6.62, 24.42], [-7.93, 8.16, 36.48], [-5.51, 9.87, 36.24], [-5.51, 8.16, 33.78], [1.73, 3.04, 33.96], [-7.93, 8.16, 31.26], [-5.52, 9.87, 31.26], [-5.58, 8.09, 28.82], [1.71, 2.88, 27.9], [-8.31, 8.07, 25.24], [-5.87, 9.49, 26.33], [-3.1, 4.75, 36.48], [-0.69, 6.45, 36.24], [-0.69, 4.75, 33.78], [-3.1, 6.46, 33.96], [-3.1, 4.75, 31.26], [-0.69, 6.46, 31.26], [-0.54, 4.71, 28.77], [-3.01, 6.5, 28.64], [-3.0, 4.95, 26.1], [-0.46, 6.46, 26.57], [1.73, 4.75, 36.48], [4.14, 6.45, 36.24], [-5.51, 11.57, 33.78], [1.73, 6.46, 33.96], [1.72, 4.75, 31.26], [4.14, 6.46, 31.26], [-5.67, 11.47, 28.7], [1.72, 6.47, 28.26], [1.87, 4.84, 25.17], [4.16, 6.36, 26.44], [-3.1, 8.16, 36.48], [-0.69, 9.87, 36.24], [-0.69, 8.16, 33.78], [-3.1, 9.87, 33.96], [-3.1, 8.16, 31.26], [-0.69, 9.87, 31.26], [-0.65, 8.25, 28.73], [-3.18, 9.79, 28.63], [-3.26, 8.14, 25.98], [-0.59, 9.84, 25.97], [1.73, 8.16, 36.48], [-0.69, 3.04, 36.24], [-0.69, 1.33, 33.78], [-3.1, 3.04, 33.96], [1.72, 8.16, 31.26], [-0.69, 3.04, 31.26], [-0.67, 1.34, 28.74], [-3.05, 3.11, 28.54], [1.95, 8.2, 25.95], [-0.46, 3.26, 26.3], [-3.1, 11.57, 36.48], [-5.51, 6.45, 36.24], [-5.51, 4.75, 33.78], [-7.92, 6.46, 33.96], [-3.1, 11.58, 31.26], [-5.52, 6.46, 31.26], [-5.55, 4.72, 28.64], [-8.01, 6.48, 28.34], [-3.34, 11.46, 26.0], [-5.94, 6.65, 26.44]], "largest_force_eV_per_A": 0.062}, "notes_on_the_results": {"warnings": ["Li₃NbO₄'s bare levels, and so the dipole, are those of its partly filled plane, and may be far from a real surface's. So may the line-up, where the crystals hardly bond.", "The joined cell has rearranged, moving an atom of Li in Li₃NbO₄ by 2.8 Å, and another search could end elsewhere."]}, "run_times": ["structure search with the learned potential PET-MAD and D3 (252 atoms): 594 s on 16 vCPUs (AMD EPYC).", "r²SCAN+rVV10 potentials and edges of a bulk crystal in our DFT code (32 atoms): 9 s on 16 vCPUs (AMD EPYC).", "HSE06 band edges of a bulk crystal in our DFT code (32 atoms): 17 s on 60 vCPUs (AMD EPYC).", "r²SCAN+rVV10 relaxation of a slab in our DFT code, 5 runs (60 to 252 atoms): 33 to 1,773 s each on 16 vCPUs (AMD EPYC).", "r²SCAN+rVV10 single point of a slab in our DFT code, 2 runs (252 atoms): 307 to 652 s each on 60 vCPUs (AMD EPYC, Intel Xeon).", "r²SCAN+rVV10 single point of a slab in our DFT code, 3 runs (60 to 192 atoms): 29 to 294 s each on 16 vCPUs (AMD EPYC)."]}